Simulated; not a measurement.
{"material": "P6/mmm YSi₂(11-20) on Fd-3m ZnAl₂S₄(111)", "family": "metals on semiconductors and insulators", "design": {"substrate": "ZnAl2S4", "film": "YSi2 P6/mmm", "fit": 1}, "method": "One abrupt interface between two stoichiometric slabs in vacuum, at 0 K, with the film strained to the substrate. Indices are on the axes of each space group's standard setting. Each crystal was relaxed beforehand in r²SCAN+rVV10 in VASP. The learned potential PET-MAD ranked its faces and endings, and with D3 chose the arrangement, and but for magnetic metals and some other magnets set the film's thinning and inner displacements and each slab's far face, which DFT holds as they are. r²SCAN+rVV10 in our DFT code (PAW, 480 eV, dipole correction) relaxed up to 6 Å on each side of the interface, and the same atoms of each slab alone, for up to three pairs of endings. The values are those of the pair with the highest work of separation less the cost of its two cuts, which is the potential's less what the bare slabs gain in DFT. Band edges are those of the unstrained bulk crystals in HSE06, plus any spin–orbit shift from r²SCAN in VASP, lined up by the atoms' potentials in each slab's middle, and followed to the interface along any field there.", "check_against_measurements": {"summary": "The barriers were compared with published measurements on 249 pairs, whatever face was measured and with a pair's two barriers related by its measured gap, and were 0.45 eV off for electrons and 0.53 for holes (root mean square), with the largest misses on wide gaps. Their differences between two substrates under one metal beat predicting none, though for electrons only narrowly without the gaps of over 5 eV, but those between two metals on one substrate didn't: they were 0.44 eV off against 0.38, though 70% of those measured at 0.2 eV or more had the right sign. The works were compared with those of 62 pairs, mostly from liquid drops on ceramics or glass and then raised by 28% (the median by which the solid metals' calculated surface energies exceed their liquids' measured surface tensions), and were 0.76 J/m² too high on average, most of all on nitrides, SiC and diamond, and their differences were worse than predicting none (1.04 against 0.54 J/m²). The dipole is unchecked. Where two metals' barriers were calculated to differ by 0.65 eV or more, the measured difference was typically a third of that, so a ranking of metals is the calculation's, and may not hold in real contacts. The 25 electron barriers that were calculated at 0.6 eV or less, with 1.5 eV or more for holes, were 0.5 eV too low on average. About a fifth of the library was added after this comparison: most of its magnets, ordered alloys and semimetals, every crystal of over 24 atoms, and those with Pr, Nd or a noble gas. Eleven electron barriers with those metals, seven of them Cr's, were then 0.77 eV off, or 0.43 without Cr on BN, which was 2.2 eV too low. Three more were stopped unfinished.", "properties": {"electron barrier": {"bar": "missed, with an error in a change of substrate of 0.63 eV, against a bar of 0.40 and 1.31 for predicting no change", "least_change_taken_as_resolved": "0.65 eV"}, "hole barrier": {"bar": "missed, with an error in a change of substrate of 0.80 eV, against a bar of 0.40 and 1.71 for predicting no change", "least_change_taken_as_resolved": "0.8 eV"}}, "failed": {"a barrier's change between two metals on one substrate": "an error of 0.44 eV, against a bar of 0.40 and 0.38 for predicting no change", "work of separation": "an error in a change of 1.04 J/m², against a bar of 0.45 and 0.54 for predicting no change"}}, "known_limit": "Against measurements of liquid metals on crystals with a gap, this method's works of separation did worse than predicting no change. They are those of ideal, clean faces, and can be many times the measured ones, above all on diamond, SiC and nitrides. Our DFT code often warns that a k-mesh, which is shifted off Γ, lacks the crystal's symmetry. For 107 bulk crystals with that warning, the HSE06 gaps were within 0.1 eV of VASP's. Its effect on the slabs is untested.", "warnings": ["Nothing tests how far the two crystals would react in time, or whether this interface could be grown. Other faces, endings or oxygen contents can give very different values."], "caution": "Some of these results are doubtful; see the notes after them.", "substrate": {"formula": "ZnAl2S4", "space_group": "Fd-3m", "lattice_lengths_A": [9.982, 9.982, 9.982], "face": "(111)", "cells_in_the_ending": 2, "outer_planes_before_relaxing": "Al, Zn₂ at 0.7 Å, S₈ at 1.5 Å, Al₆ at 2.9 Å", "on_the_relaxed_bare_face": "each element's outermost atom lies at a depth of 0.0 Å for Al, 0.6 Å for Zn and 0.7 Å for S", "hse06_gap_eV": 3.41, "r2scan_rvv10_gap_without_spin_orbit_coupling_eV": 2.87, "spin_orbit_coupling_included": true, "bare_ionisation_energy_eV": 6.07, "bare_electron_affinity_eV": 2.66}, "film": {"formula": "YSi2", "space_group": "P6/mmm", "lattice_lengths_A": [4.067, 4.067, 3.975], "face": "(11-20)", "cells_in_the_ending": 1, "outer_planes_before_relaxing": "YSi₂, YSi₂ at 2.0 Å", "on_the_relaxed_bare_face": "each element's outermost atom lies at a depth of 0.0 Å for Si and 0.2 Å for Y", "note": "The lattice lengths are the unstrained crystal's, and the bare levels the strained film's.", "bare_work_function_eV": 3.81}, "fit": "3 cells of YSi₂(11-20) on 2 of ZnAl₂S₄(111), with [1-100] along [1-10], in 86.3 Å² and 166 atoms; the film is strained by +2.5% and +0.2% in the plane and −0.9% along its normal", "values": {"electron_barrier_eV": 1.39, "hole_barrier_eV": 2.02, "work_of_separation_J_per_m2": 1.21, "shortest_distance_across_A": 2.52, "interface_dipole_eV": -0.25}, "standard_errors": {}, "definitions": {"electron_barrier_eV": "The substrate's conduction edge less the Fermi level.", "hole_barrier_eV": "The Fermi level less the substrate's valence edge.", "work_of_separation_J_per_m2": "The energy to part the interface into two relaxed slabs, with the film still strained.", "shortest_distance_across_A": "The shortest distance between an atom of the substrate and one of the film.", "interface_dipole_eV": "How far joining raises the film's levels against the substrate's, from where a common vacuum level puts them."}, "search": ["the learned potential PET-MAD, with D3's dispersion, relaxed 32 placings, and has a work of separation of 1.27 J/m² for this one", "ZnAl₂S₄(111) is made neutral by a partly filled outer plane, and ends, before relaxing and in 2 cells of its face, in Al, Zn₂ at 0.7 Å, S₈ at 1.5 Å, Al₆ at 2.9 Å", "YSi₂ ends, before relaxing and in one cell of its face, in YSi₂, YSi₂ at 2.0 Å"], "other_endings": [], "bonding": "shortest distance across 2.52 Å (Si–Zn, the film's atom first); contacts within 1.17 times their covalent radii and 0.7 Å of both atoms' shortest: Si–Zn 1.2 per nm² at 2.52 Å, Si–Al 2.3 per nm² at 2.65–2.71 Å, Y–S 5.8 per nm² at 2.70–3.03 Å, Y–Al 1.2 per nm² at 3.15 Å, Y–Zn 1.2 per nm² at 3.19 Å", "structure": {"cell_A": [[-3.529, 6.113, 0.0], [-10.587, -6.113, 0.0], [0.0, 0.0, 48.0]], "symbols": "Al Zn Zn S S S S S S S S Al Al Al Al Al Al S S S S S S S S Zn Zn Al Al Zn Zn S S S S S S S S Al Al Al Al Al Al S S S S S S S S Zn Zn Al Al Zn Zn S S S S S S S S Al Al Al Al Al Al S S S S S S S S Zn Zn Al Al Zn Zn S S S S S S S S Al Al Al Al Al Al S S S S S S S S Zn Zn Al Y Si Si Y Si Si Y Si Si Y Si Si Y Si Si Y Si Si Y Si Si Y Si Si Y Si Si Y Si Si Y Si Si Y Si Si Y Si Si Y Si Si Y Si Si Y Si Si Y Si Si Y Si Si", "substrate_atoms": 112, "positions_from_the_learned_potential_A": [[-7.09, 4.05, 7.08], [-10.84, 1.89, 7.94], [-3.34, 2.14, 7.72], [-8.98, -2.91, 7.84], [-8.78, 3.07, 7.97], [-10.54, -0.21, 7.85], [-5.38, 3.07, 7.96], [-12.11, -2.92, 7.8], [-3.55, -0.08, 7.96], [-3.55, 6.1, 8.02], [-7.03, 0.0, 8.07], [-5.42, -0.99, 9.43], [-5.15, 5.18, 9.42], [-7.1, 1.9, 9.43], [-12.31, -1.0, 9.2], [-8.85, -1.03, 9.24], [-10.55, -4.05, 9.2], [-7.05, 4.08, 10.57], [-10.59, -2.04, 10.6], [-8.73, 0.92, 10.77], [-12.49, 0.94, 10.71], [-7.09, -1.91, 10.77], [-1.63, 0.99, 10.74], [-5.39, 0.96, 10.77], [-3.49, 4.2, 10.74], [-7.12, -4.11, 11.53], [-3.49, 2.06, 11.54], [-0.0, 0.0, 12.22], [-7.06, 0.0, 12.22], [-3.53, -2.04, 12.94], [-10.59, -2.04, 12.94], [-5.42, -0.94, 13.71], [-1.63, -0.94, 13.71], [-7.06, 1.89, 13.71], [-12.48, -0.94, 13.71], [-8.69, -0.94, 13.71], [-10.59, -4.22, 13.71], [-7.06, -4.08, 13.82], [-3.53, 2.04, 13.82], [-1.76, 1.02, 15.1], [-8.82, -5.09, 15.1], [-3.53, 4.08, 15.1], [-8.82, 1.02, 15.1], [-5.29, 1.02, 15.1], [-7.06, -2.04, 15.1], [-0.0, 0.0, 16.38], [-7.06, 0.0, 16.38], [-5.16, 2.98, 16.49], [-5.42, -3.13, 16.49], [-3.53, 0.15, 16.49], [-8.69, -3.13, 16.49], [-1.89, 2.98, 16.49], [-10.59, 0.15, 16.49], [-3.53, -2.04, 17.26], [-10.59, -2.04, 17.26], [-7.06, -4.08, 17.98], [-3.53, 2.04, 17.98], [-0.0, 0.0, 18.7], [-7.06, 0.0, 18.7], [-1.89, 1.09, 19.48], [-8.69, -5.02, 19.48], [-3.53, 3.93, 19.48], [-8.95, 1.09, 19.48], [-5.16, 1.09, 19.48], [-7.06, -2.19, 19.48], [-3.53, -2.04, 19.58], [-10.59, -2.04, 19.58], [-8.82, -3.06, 20.86], [-5.29, -3.06, 20.86], [-10.59, 0.0, 20.86], [-5.29, 3.06, 20.86], [-1.76, 3.06, 20.86], [-3.53, -0.0, 20.86], [-7.06, -4.08, 22.15], [-3.53, 2.04, 22.15], [-12.22, -1.09, 22.25], [-1.89, -1.09, 22.25], [-10.59, -3.93, 22.25], [-5.16, -1.09, 22.25], [-8.95, -1.09, 22.25], [-7.06, 2.19, 22.25], [-0.0, 0.0, 23.03], [-7.06, 0.0, 23.03], [-3.53, -2.04, 23.75], [-10.59, -2.04, 23.75], [-7.08, -4.06, 24.45], [-3.48, 2.08, 24.45], [-8.96, -3.01, 25.27], [-5.17, -2.98, 25.23], [-10.58, -0.12, 25.25], [-5.41, 3.13, 25.18], [-12.2, -2.98, 25.29], [-3.52, -0.13, 25.17], [-10.54, -6.07, 25.39], [-7.11, 0.02, 25.35], [-5.25, -1.0, 26.53], [-1.77, -1.01, 26.53], [-7.01, 2.09, 26.59], [-12.29, -1.02, 26.69], [-8.89, -1.04, 26.61], [-10.59, -4.06, 26.77], [-7.03, 4.07, 27.9], [-10.56, -2.02, 27.98], [-8.62, 1.12, 28.13], [-12.43, 0.88, 28.13], [-7.05, -1.83, 27.92], [-1.74, 0.9, 28.04], [-5.35, 0.93, 27.87], [-3.6, 4.21, 27.95], [-7.13, -3.98, 28.71], [-3.53, 2.09, 28.82], [-6.87, -0.07, 29.44], [-3.12, 1.13, 40.63], [-3.74, -1.88, 40.92], [-6.03, 2.1, 40.92], [-4.89, 4.18, 38.9], [-5.49, 1.15, 38.85], [-4.28, -0.93, 38.85], [-3.12, 1.13, 36.83], [-3.7, -1.94, 36.84], [-6.06, 2.16, 36.84], [-4.9, 4.2, 34.89], [-5.46, 1.11, 34.85], [-4.3, -0.93, 34.83], [-3.15, 1.2, 32.86], [-3.74, -1.74, 32.68], [-6.14, 2.29, 32.94], [-5.28, 4.84, 29.96], [-5.46, 1.7, 30.81], [-4.53, -0.58, 30.78], [-6.65, -0.91, 40.63], [-7.26, -3.91, 40.92], [-9.56, 0.06, 40.92], [-8.41, 2.15, 38.9], [-9.01, -0.89, 38.85], [-7.81, -2.97, 38.85], [-6.65, -0.91, 36.83], [-7.23, -3.98, 36.84], [-9.59, 0.12, 36.84], [-8.43, 2.16, 34.87], [-8.98, -0.9, 34.86], [-7.84, -2.92, 34.87], [-6.67, -0.89, 32.87], [-7.24, -4.01, 32.91], [-9.6, 0.06, 32.83], [-8.45, 2.17, 30.98], [-9.03, -0.92, 30.8], [-7.79, -3.0, 30.93], [-10.18, -2.94, 40.63], [-0.21, 0.16, 40.92], [-2.5, 4.14, 40.92], [-11.94, 0.11, 38.9], [-1.96, 3.18, 38.85], [-0.75, 1.11, 38.85], [-10.18, -2.95, 36.83], [-0.17, 0.1, 36.84], [-2.54, 4.2, 36.84], [-11.94, 0.1, 34.86], [-1.93, 3.18, 34.85], [-0.75, 1.15, 34.88], [-10.16, -2.94, 32.87], [-0.26, 0.1, 32.86], [-2.63, 4.17, 32.84], [-12.03, 0.13, 30.84], [-1.96, 3.27, 30.81], [-11.3, -4.88, 30.9]], "relaxed_positions_A": [[-7.09, 4.05, 7.08], [-10.84, 1.89, 7.94], [-3.34, 2.14, 7.72], [-8.98, -2.91, 7.84], [-8.78, 3.07, 7.97], [-10.54, -0.21, 7.85], [-5.38, 3.07, 7.96], [-12.11, -2.92, 7.8], [-3.55, -0.08, 7.96], [-3.55, 6.1, 8.02], [-7.03, 0.0, 8.07], [-5.42, -0.99, 9.43], [-5.15, 5.18, 9.42], [-7.1, 1.9, 9.43], [-12.31, -1.0, 9.2], [-8.85, -1.03, 9.24], [-10.55, -4.05, 9.2], [-7.05, 4.08, 10.57], [-10.59, -2.04, 10.6], [-8.73, 0.92, 10.77], [-12.49, 0.94, 10.71], [-7.09, -1.91, 10.77], [-1.63, 0.99, 10.74], [-5.39, 0.96, 10.77], [-3.49, 4.2, 10.74], [-7.12, -4.11, 11.53], [-3.49, 2.06, 11.54], [0.0, 0.0, 12.22], [-7.06, 0.0, 12.22], [-3.53, -2.04, 12.94], [-10.59, -2.04, 12.94], [-5.42, -0.94, 13.71], [-1.63, -0.94, 13.71], [-7.06, 1.89, 13.71], [-12.48, -0.94, 13.71], [-8.69, -0.94, 13.71], [-10.59, -4.22, 13.71], [-7.06, -4.08, 13.82], [-3.53, 2.04, 13.82], [-1.76, 1.02, 15.1], [-8.82, -5.09, 15.1], [-3.53, 4.08, 15.1], [-8.82, 1.02, 15.1], [-5.29, 1.02, 15.1], [-7.06, -2.04, 15.1], [0.0, 0.0, 16.38], [-7.06, 0.0, 16.38], [-5.16, 2.98, 16.49], [-5.42, -3.13, 16.49], [-3.53, 0.15, 16.49], [-8.69, -3.13, 16.49], [-1.89, 2.98, 16.49], [-10.59, 0.15, 16.49], [-3.53, -2.04, 17.26], [-10.59, -2.04, 17.26], [-7.06, -4.08, 17.98], [-3.53, 2.04, 17.98], [0.0, 0.0, 18.7], [-7.06, 0.0, 18.7], [-1.89, 1.09, 19.48], [-8.69, -5.02, 19.48], [-3.53, 3.93, 19.48], [-8.95, 1.09, 19.48], [-5.16, 1.09, 19.48], [-7.06, -2.19, 19.48], [-3.53, -2.04, 19.58], [-10.59, -2.04, 19.58], [-8.82, -3.06, 20.86], [-5.29, -3.06, 20.86], [-10.59, 0.0, 20.86], [-5.29, 3.06, 20.86], [-1.76, 3.06, 20.86], [-3.53, 0.0, 20.86], [-7.06, -4.08, 22.15], [-3.53, 2.04, 22.15], [-12.22, -1.09, 22.25], [-1.89, -1.09, 22.25], [-10.59, -3.93, 22.25], [-5.16, -1.09, 22.25], [-8.95, -1.09, 22.25], [-7.06, 2.19, 22.25], [0.0, 0.0, 23.03], [-7.06, 0.0, 23.03], [-3.53, -2.04, 23.75], [-10.59, -2.04, 23.75], [-7.07, -4.06, 24.46], [-3.49, 2.08, 24.45], [-8.96, -3.0, 25.27], [-5.17, -2.97, 25.24], [-10.59, -0.12, 25.25], [-5.41, 3.13, 25.18], [-12.21, -2.98, 25.28], [-3.52, -0.13, 25.17], [-10.55, -6.07, 25.4], [-7.11, 0.03, 25.36], [-5.25, -0.99, 26.54], [-1.78, -1.01, 26.54], [-7.02, 2.09, 26.6], [-12.3, -1.03, 26.7], [-8.89, -1.05, 26.61], [-10.6, -4.07, 26.77], [-7.02, 4.07, 27.91], [-10.57, -2.03, 27.99], [-8.63, 1.13, 28.16], [-12.44, 0.88, 28.13], [-7.04, -1.81, 27.94], [-1.75, 0.89, 28.05], [-5.36, 0.93, 27.89], [-3.61, 4.18, 27.94], [-7.14, -3.96, 28.71], [-3.53, 2.09, 28.9], [-6.87, -0.06, 29.45], [-3.11, 1.12, 40.65], [-3.73, -1.89, 40.94], [-6.02, 2.09, 40.94], [-4.88, 4.17, 38.91], [-5.48, 1.13, 38.86], [-4.27, -0.94, 38.86], [-3.11, 1.11, 36.85], [-3.69, -1.96, 36.86], [-6.05, 2.15, 36.86], [-4.9, 4.23, 34.89], [-5.43, 1.07, 34.88], [-4.28, -0.96, 34.86], [-3.16, 1.21, 32.87], [-3.71, -1.76, 32.71], [-6.13, 2.27, 32.97], [-5.26, 4.84, 29.97], [-5.46, 1.7, 30.84], [-4.51, -0.59, 30.85], [-6.64, -0.92, 40.65], [-7.25, -3.93, 40.94], [-9.55, 0.05, 40.94], [-8.4, 2.13, 38.91], [-9.0, -0.9, 38.86], [-7.8, -2.98, 38.86], [-6.64, -0.92, 36.85], [-7.22, -3.99, 36.86], [-9.58, 0.11, 36.86], [-8.41, 2.14, 34.91], [-8.99, -0.9, 34.88], [-7.83, -2.92, 34.88], [-6.67, -0.91, 32.9], [-7.23, -4.01, 32.91], [-9.58, 0.09, 32.85], [-8.44, 2.19, 30.99], [-9.04, -0.91, 30.83], [-7.85, -3.01, 30.94], [-10.17, -2.96, 40.65], [-0.2, 0.15, 40.94], [-2.49, 4.13, 40.94], [-11.93, 0.1, 38.91], [-1.95, 3.17, 38.86], [-0.74, 1.09, 38.86], [-10.17, -2.96, 36.85], [-0.16, 0.08, 36.86], [-2.53, 4.18, 36.86], [-11.94, 0.09, 34.9], [-1.95, 3.16, 34.86], [-0.76, 1.13, 34.89], [-10.16, -2.93, 32.92], [-0.24, 0.12, 32.84], [-2.6, 4.21, 32.86], [-11.99, 0.12, 30.85], [-1.98, 3.26, 30.84], [-11.27, -4.82, 30.9]], "largest_force_eV_per_A": 0.015}, "notes_on_the_results": {"warnings": ["The slab of ZnAl₂S₄ carries a field, by which its levels are put 0.28 eV lower at the interface than in its middle. The values are less sure for that.", "Alone, the slab of ZnAl₂S₄ has states deep in its gap, as a face that isn't fully reconstructed does. Its bare levels, the dipole and the work may therefore be far from a real surface's, and so may the line-up where the crystals hardly bond."]}, "run_times": ["structure search with the learned potential PET-MAD and D3 (166 atoms): 368 s on 16 vCPUs (AMD EPYC).", "r²SCAN+rVV10 potentials and edges of a bulk crystal in our DFT code (14 atoms): 11 s on 16 vCPUs (Intel Xeon).", "HSE06 band edges of a bulk crystal in our DFT code (14 atoms): 12 s on 16 vCPUs (AMD EPYC).", "r²SCAN+rVV10 relaxation of a slab in our DFT code, 3 runs (54 to 166 atoms): 37 to 302 s each on 16 vCPUs (AMD EPYC, Intel Xeon).", "r²SCAN+rVV10 single point of a slab in our DFT code (166 atoms): 218 s on 60 vCPUs (Intel Xeon).", "r²SCAN+rVV10 single point of a slab in our DFT code, 2 runs (54 to 112 atoms): 130 to 139 s each on 16 vCPUs (AMD EPYC, Intel Xeon)."]}